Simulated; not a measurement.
{"formula": "Ba3As2", "space_group": "I-42d", "property": "effective masses", "method": {"name": "r²SCAN+rVV10 without spin–orbit coupling or phonons, as the bare bands' conductivity masses, averaged over each edge's carriers at 300 K", "program": "The DFT code and BoltzTraP2 26.3.1"}, "notes": ["A carrier's mass is the harmonic mean over directions.", "The distance to the next band is the least at one k-point, among the states within 0.1 eV of the edge.", "A density-of-states mass gives the effective density of states at 300 K, and can lie under the conductivity mass where a band isn't parabolic.", "Spin–orbit coupling splits a degenerate valence top, and can make the holes' density-of-states mass lighter.", "The calculated cell is nearly 3 copies of a smaller one. That folds the bands, so the next band can be the same one, brought from another wavevector."], "caution": "Some of these results are doubtful; see the notes after them.", "values": {"electron_mass_mₑ": 0.53, "electron_masses_by_direction_mₑ": {"in the ab plane": 0.94, "along c": 0.28}, "electron_density_of_states_mass_mₑ": 0.43, "effective_density_of_conduction_states_at_300_K_per_cm3": 7.2e+18, "distance_to_the_next_conduction_band_eV": 0.41, "hole_mass_mₑ": 0.85, "hole_masses_by_direction_mₑ": {"in the ab plane": 0.68, "along c": 1.7}, "hole_density_of_states_mass_mₑ": 1.2, "effective_density_of_valence_states_at_300_K_per_cm3": 3.5e+19, "distance_to_the_next_valence_band_eV": 0.0}, "structure": {"cell": {"a": 9.971, "c": 29.869}, "sites": [["Ba", "16e", 0.0645, 0.1852, 0.0655], ["Ba", "16e", 0.0701, 0.1879, 0.3912], ["Ba", "16e", 0.0846, 0.1614, 0.7321], ["As", "8c", 0, 0, 0.1652], ["As", "8d", 0.3787, 0.25, 0.125], ["As", "16e", 0.139, 0.2407, 0.2885]], "relaxed_in": "r²SCAN+rVV10", "starting_structure": "a guess, made by putting other elements into another crystal's structure, and relaxing or resizing it with learned potentials"}, "ground_state": {"method": "r²SCAN+rVV10", "program": "dft", "energy_above_hull_meV_per_atom": 0, "magnetic_order": "none"}, "notes_on_the_results": {"notes": ["Two bands meet at the valence top, to within 5 meV.", "The gap of these bands, 0.28 eV, is well under HSE06's with spin–orbit coupling, 0.51, so a light band's mass is probably too light.", "The remaining notes are on the crystal's structure and ground state.", "An estimate puts this formula's other structure higher. It rests on a stored DFT result in the DFT code's r²SCAN, shifted by a fit to the scale of the DFT code's r²SCAN+rVV10. Only the shift depends on a structure that a learned potential relaxed.", "In r²SCAN+rVV10, a gap as narrow as this crystal's is often half the real one, or less."], "on_the_method": {"known_error": "These bands' gap is far from HSE06's, which our tests don't cover, and a light band's mass can then be off by a factor of two or more."}}, "run_times": {"this_property": ["r²SCAN+rVV10 single point with band energies, 6 runs (40 atoms, 32 k-points): from 64 s (bands at 9 k-points) to 17 min (bands at 320 k-points) on 16 vCPUs (Intel Xeon), summing to 44 min.", "BoltzTraP2, band interpolation and Boltzmann transport (40 atoms, 13 bands, 177 irreducible k-points): 4 s on 4 vCPUs (AMD EPYC).", "Together these used 12 vCPU-hours."]}}